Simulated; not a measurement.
{"title": "Diffusion of F through ordered TiAlN₂, as an interstitial", "series": ["F in conducting nitrides, between the sites", "Light impurities in ordered TiAlN₂, between the sites"], "method": "Plane-wave PAW DFT in VASP 6.6.1, in a neutral periodic cell of the ideal crystal, of fixed size, with no spin–orbit coupling. The supercells have no spin, though PBEsol tested the guest's main structures for a moment. The learned potentials PET-OMat-S 1.0 and PET-MAD-S 1.6 proposed structures and shaped the optimiser's steps, and give none of the values. r²SCAN relaxed them with quicker settings: a coarse 2×2×2 k-mesh, a smearing of 0.2 eV, a cutoff of 400 eV, and softer PAW datasets, some with fewer semicore shells. Those also gave the guest's force constants, by central differences with the host held still. Its final energies are single points at 500 eV, with the recommended or harder datasets, on a 5×5×5 mesh in the coarse mesh's density (Harris's energy), extrapolated from a smearing of 0.1 eV to none. For those each structure was given any symmetry that it had within 0.1 Å, and stretched to those datasets' lattice, which was relaxed at 800 eV. r²SCAN+rVV10, PBEsol and RPBE gave single points at those structures on the coarse mesh, stretched to each one's own lattice (for r²SCAN+rVV10 only to first order, by the pressure), and take r²SCAN's correction for the mesh and its force constants. Each relaxed its own gases and elements.", "search": "Between them the potentials found 28 forms and tried 121 paths. r²SCAN's runs on those that could matter numbered 27 for single points, 3 for relaxations and 4 for searches for saddles. Each new saddle that converged was followed down to its ends. Twenty random cases were searched again, harder and from another seed but with the same potentials. They gave no path that was over 0.02 eV (1%) lower. The guest may push out a host atom that stays near, but the crystal has no other defect. In a real film, grain boundaries are often much faster than the lattice.", "definitions": "A migration barrier is the highest saddle of the lowest path found on which the guest can travel without end in those directions, over its lowest form. Directions are on the conventional cell's three axes. The diffusivity is a lone interstitial's, from harmonic transition-state theory for each hop found, summed over the crystal's network of them. It counts only the guest's own vibrations, and leaves out the host's, tunnelling, recrossing, expansion, melting and changes of phase. The theory fails where a barrier is under a few kT, and an error of 0.1 eV is 0.75 decades at 400 °C. The activation energy and D₀ are those of the tangent to ln D against 1/kT. The permeability is the interstitials' steady flux times a film's thickness, with 1 bar of each named gas on one side and no guest on the other. It assumes a dilute solution, surfaces in equilibrium with the gases, and that no compound of the guest forms, so under a reactive gas it's only a coefficient, to be scaled down to the guest's real activity. A relaxation volume is the defect's swelling of the crystal at a fixed shape: the rise in the cell's pressure times its volume, over the bulk modulus for an even scaling of the perfect crystal. A free crystal's can differ much where the crystal is anisotropic or its atoms shift under pressure, and a small one even in sign. The strain energy is roughly what the even swelling would release, and hasn't been taken off.", "known_errors": "We found no sound measurement for this sort of guest and host, so these values are unchecked. In tests, a still finer mesh moved barriers by up to 0.04 eV (3%) in eight cases, harder datasets at 600 eV by up to 0.01 eV (1%) in six, and a self-consistent density by as much in five. The fine mesh's own correction can be 0.2 eV (about 10%), so the path that the coarse one chose may not be quite the lowest. The cell's size wasn't tested. Relaxation volumes come from the coarse mesh, and were up to 12% off for five interstitials, and probably about 20% for copper's vacancy, though one doubtful test gave 50%. A hop that seemed to lie well under the highest had only one single point, which can miss its top.", "host": {"name": "ordered TiAlN₂", "structure": "rock salt with its two metals in the γ-LiFeO₂ order, as a model of the random alloy", "space_group": "I4_1/amd (141)", "r²SCAN lattice constants, Å": [4.155, 4.155, 8.318], "r²SCAN bulk modulus, under a uniform stretch with no relaxation, GPa": 278, "supercell": "128 sites, about 12 Å or more from their images", "formation energy, eV per atom": {"r²SCAN": -1.56, "r²SCAN+rVV10": -1.63, "PBEsol": -1.52, "RPBE": -1.14}, "r²SCAN mean Bader charges, e": {"Ti": 1.82, "Al": 2.46, "N": -2.14}}, "traps": "In r²SCAN, the Al vacancy binds this guest by 1.35 eV. That vacancy isn't a plain one: when alone a host atom takes another element's site, and with the guest a host atom takes another element's site. In r²SCAN, the N vacancy binds this guest by 5.84 eV. In r²SCAN, the Ti vacancy binds this guest by 1.48 eV. That vacancy isn't a plain one: when alone a host atom takes another element's site, and with the guest a host atom takes another element's site. With vacancies in equilibrium, r²SCAN has at most about 10^-13 of the guests as interstitials at 400 °C. So a measured diffusivity would be that much lower, unless the guest moves faster with vacancies, which wasn't calculated. Such traps lower the effective diffusivity, but not the steady permeation by interstitials.", "values": {"migration barrier in all three dimensions, eV": {"static": {"r²SCAN": 0.92, "r²SCAN+rVV10": 0.91, "PBEsol": 1.3, "RPBE": 1.11}, "with zero-point energies": {"r²SCAN": 0.93, "r²SCAN+rVV10": 0.93, "PBEsol": 1.32, "RPBE": 1.13}}, "agreement": "r²SCAN, r²SCAN+rVV10, PBEsol and RPBE put the lowest static barrier from 0.91 to 1.14 eV, a spread of 25% of r²SCAN's value.", "diffusivity in the fastest direction": {"direction, in r²SCAN at 400 °C": "along [0 0 1]", "log₁₀ D, with D in m²/s": {"100 °C": {"r²SCAN": -19.4, "r²SCAN+rVV10": -19.3, "PBEsol": -23.1, "RPBE": -21.5}, "400 °C": {"r²SCAN": -13.8, "r²SCAN+rVV10": -13.8, "PBEsol": -16.2, "RPBE": -15.2}, "800 °C": {"r²SCAN": -11.2, "r²SCAN+rVV10": -11.2, "PBEsol": -12.9, "RPBE": -12.1}}, "activation energy at 400 °C, eV": {"r²SCAN": 0.93, "r²SCAN+rVV10": 0.92, "PBEsol": 1.15, "RPBE": 1.05}, "log₁₀ D₀ at 400 °C, with D₀ in m²/s": {"r²SCAN": -6.9, "r²SCAN+rVV10": -6.9, "PBEsol": -7.5, "RPBE": -7.4}}, "diffusivity in the slowest direction": {"direction, in r²SCAN at 400 °C": "within the (0 0 1) plane", "log₁₀ D, with D in m²/s": {"100 °C": {"r²SCAN": -20.0, "r²SCAN+rVV10": -19.9, "PBEsol": -24.6, "RPBE": -22.0}, "400 °C": {"r²SCAN": -14.4, "r²SCAN+rVV10": -14.3, "PBEsol": -16.7, "RPBE": -15.3}, "800 °C": {"r²SCAN": -11.7, "r²SCAN+rVV10": -11.7, "PBEsol": -13.0, "RPBE": -12.3}}, "activation energy at 400 °C, eV": {"r²SCAN": 0.94, "r²SCAN+rVV10": 0.93, "PBEsol": 1.31, "RPBE": 1.12}, "log₁₀ D₀ at 400 °C, with D₀ in m²/s": {"r²SCAN": -7.3, "r²SCAN+rVV10": -7.3, "PBEsol": -6.9, "RPBE": -6.9}}, "log₁₀ of the permeability in the fastest direction, in atoms m⁻¹ s⁻¹": {"under F₂": {"100 °C": {"r²SCAN": -20.4, "r²SCAN+rVV10": -20.1, "PBEsol": -24.3, "RPBE": -23.6}, "400 °C": {"r²SCAN": -3.3, "r²SCAN+rVV10": -3.2, "PBEsol": -5.9, "RPBE": -5.4}, "800 °C": {"r²SCAN": 4.6, "r²SCAN+rVV10": 4.7, "PBEsol": 2.8, "RPBE": 3.3}}, "under HF and H₂": {"100 °C": {"r²SCAN": -57.8, "r²SCAN+rVV10": -57.5, "PBEsol": -61.5, "RPBE": -59.4}, "400 °C": {"r²SCAN": -24.2, "r²SCAN+rVV10": -24.0, "PBEsol": -26.6, "RPBE": -25.4}, "800 °C": {"r²SCAN": -8.6, "r²SCAN+rVV10": -8.5, "PBEsol": -10.3, "RPBE": -9.3}}}}, "the lowest form, in r²SCAN": {"form": "The guest is on a site of N, 0.4 Å from its centre. Site with no atom of its own within 0.7 Å: N (3.2 Å from the guest). An atom of N (2.3 Å from the guest) lies off the sites, or shares one. An atom of N (3.7 Å from the guest) lies off the sites, or shares one.", "guest's nearest atoms' distances, Å": {"Al": [1.91, 2.32], "Ti": [2.21, 2.24, 2.24], "N": [2.29]}, "guest's Bader charge, e": -0.92, "guest's Bader volume, Å³": 9.4, "quanta of the guest's vibrations, meV": [38, 42, 53], "relaxation volume, Å³": 12.6, "strain energy of the fixed cell, eV": 0.12, "atoms around the guest (x y z from it, Å)": "Al 0.00 1.91 0.05; Ti 0.00 -0.32 -2.19; Ti -2.20 -0.37 0.09; Ti 2.20 -0.37 0.09; N 0.00 -1.78 1.44; Al 0.00 -0.16 2.32; N 0.00 1.73 -1.91; N 0.00 1.73 2.02; Al 0.00 -2.68 -0.14; N 2.07 1.72 -0.03; N -2.07 1.72 -0.03; N 2.06 -0.35 -2.11; N -2.06 -0.35 -2.11; N -2.10 -0.32 2.26; N 2.10 -0.32 2.26; N 0.00 -2.43 -1.97; N -2.11 -2.45 -0.08; N 2.11 -2.45 -0.08; Al 2.09 1.72 -2.01; Al -2.09 1.72 -2.01; Ti -2.12 1.73 2.14; Ti 2.12 1.73 2.14"}, "the highest saddle for travel in all three dimensions, in r²SCAN": {"on a hop in which": "the guest moves 2.15 Å", "form": "The guest lies 1.08 Å from the nearest site, which is one of Al.", "guest's nearest atoms' distances, Å": {"Al": [1.62], "Ti": [1.92], "N": [2.02, 2.02]}, "guest's Bader charge, e": -0.87, "guest's Bader volume, Å³": 7.6, "quanta of the guest's vibrations across the path, meV": [72, 98], "relaxation volume, Å³": 14.8, "strain energy of the fixed cell, eV": 0.17, "atoms around the guest (x y z from it, Å)": "Al 1.14 -1.14 0.00; Ti -1.36 1.36 0.00; N 0.95 1.78 -0.13; N -1.78 -0.95 0.13; N 0.82 -0.84 -2.02; N 0.84 -0.82 2.02; Ti 0.78 1.33 2.02; Ti -1.33 -0.78 -2.02; Al -1.37 -0.80 2.04; Al 0.80 1.37 -2.04; N -1.30 1.28 2.15; N -1.28 1.30 -2.15; N 0.77 -2.94 -0.10; N 2.94 -0.77 0.10; Ti 2.83 1.41 -0.02; Ti -1.41 -2.83 0.02"}, "path": {"about": "These hops can be repeated without end, with any steps between forms that differ by under 0.35 Å, which are taken to have no barrier and aren't listed. Energies here are r²SCAN's with the quicker settings, which can be 0.1 eV or more off, over form A, which is the lowest. A form with no energy wasn't fully relaxed in DFT, and its shape may be a learned potential's. A is in none of these hops, so the barrier includes their forms' height over it, and reaching them from A may cost more.", "forms": {"A": {"energy, eV": 0.0, "form": "The guest is on a site of N, 0.4 Å from its centre. Site with no atom of its own within 0.7 Å: N (3.2 Å from the guest). An atom of N (2.3 Å from the guest) lies off the sites, or shares one. An atom of N (3.7 Å from the guest) lies off the sites, or shares one.", "guest's nearest atoms' distances, Å": {"Al": [1.91, 2.32], "Ti": [2.21, 2.24, 2.24], "N": [2.29]}}, "B": {"energy, eV": 0.34, "form": "The guest lies 1.54 Å from the nearest site, which is one of N.", "guest's nearest atoms' distances, Å": {"Al": [1.82, 1.82], "N": [2.04, 2.04, 2.23, 2.23], "Ti": [2.05, 2.05]}}}, "hops": [{"from": "B", "to": "B", "in which": "the guest moves 2.15 Å", "top, eV": 0.94}]}, "run_times": ["a perfect crystal, relaxed in r²SCAN in VASP, 4 runs (1 to 8 atoms): 50 to 2,509 s each on 32 vCPUs (AMD EPYC).", "a perfect crystal, relaxed in PBEsol in VASP, 3 runs (1 to 8 atoms): 27 to 818 s each on 32 vCPUs (AMD EPYC).", "a perfect crystal, relaxed in RPBE in VASP, 3 runs (1 to 8 atoms): 27 to 925 s each on 32 vCPUs (AMD EPYC).", "a perfect crystal, relaxed in r²SCAN+rVV10 in VASP, 3 runs (1 to 8 atoms): 52 to 1,733 s each on 32 vCPUs (AMD EPYC).", "a reference gas, relaxed in r²SCAN in VASP, with its vibrations, 4 runs (2 atoms): 197 to 355 s each on 16 vCPUs (AMD EPYC, Intel Xeon).", "a reference gas, relaxed in PBEsol in VASP, with its vibrations, 4 runs (2 atoms): 131 to 195 s each on 16 vCPUs (AMD EPYC, Intel Xeon).", "a reference gas, relaxed in RPBE in VASP, with its vibrations, 4 runs (2 atoms): 90 to 185 s each on 16 vCPUs (AMD EPYC).", "a reference gas, relaxed in r²SCAN+rVV10 in VASP, with its vibrations, 4 runs (2 atoms): 550 to 1,448 s each on 16 vCPUs (AMD EPYC).", "single points in r²SCAN and r²SCAN+rVV10 in VASP, with Bader charges by critic2, and r²SCAN's levels on the fine mesh, 6 runs (128 to 129 atoms): 3,148 to 8,592 s each on 32 vCPUs (AMD EPYC, Intel Xeon).", "a PBEsol single point in VASP, on the coarse mesh, 6 runs (128 to 129 atoms): 680 to 1,342 s each on 16 vCPUs (AMD EPYC, Intel Xeon).", "a RPBE single point in VASP, on the coarse mesh, 6 runs (128 to 129 atoms): 799 to 1,480 s each on 16 vCPUs (AMD EPYC, Intel Xeon).", "a search for forms and paths with the learned potential PET-OMat-S 1.0, which only proposes structures (129 atoms): 1,032 s on 8 vCPUs (AMD EPYC).", "a search for forms and paths with the learned potential PET-MAD-S 1.6, which only proposes structures (129 atoms): 2,121 s on 8 vCPUs (AMD EPYC).", "the choice of the next runs, with any further paths from the learned potential PET-OMat-S 1.0, 5 runs: 2 to 3 s each on 4 vCPUs (AMD EPYC, Intel Xeon).", "a r²SCAN single point in VASP, to screen a proposed structure, 27 runs (129 atoms): 498 to 1,456 s each on 16 vCPUs (AMD EPYC, Intel Xeon).", "a r²SCAN relaxation in VASP, with the guest's force constants, 3 runs (129 atoms): 1,942 to 4,023 s each on 32 vCPUs (AMD EPYC, Intel Xeon).", "a r²SCAN search for a saddle in VASP, with the guest's force constants and a descent to its ends, 4 runs (129 atoms): 2,699 to 4,342 s each on 32 vCPUs (AMD EPYC, Intel Xeon).", "PBEsol single points in VASP, with and without spin, 2 runs (129 atoms): 1,642 to 2,446 s each on 16 vCPUs (AMD EPYC, Intel Xeon)."]}